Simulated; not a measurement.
{"property": "energy of a planar fault", "host": "BAs", "host_structure": "zinc-blende", "fault": "antiphase boundary on (1 1 0)", "condition": "10×10²⁰ free holes per cm³", "series": ["The antiphase boundary on (1 1 0) in zinc-blende BAs, by free carriers"], "definition": "The energy is the excess over the perfect crystal, for each unit of the fault's area. The two elements change places across the boundary, so that as built like atoms bond, as many of each. As it relaxed, its two sides moved 0.2 Å sideways from the ideal structure's. The carriers have a uniform background of opposite charge in place of dopants, in the neutral crystal's lattice. The smearing weakens their binding, and a deep level can draw only on the carriers of this short cell.", "method": "r²SCAN, with plane waves and PAW, in a periodic cell of 72 atoms with no vacuum, and two boundaries in its 61 Å. Its structure was searched for in the unstrained neutral crystal. The learned potential PET-MAD relaxed 4 shaken starts, and 4 in cells doubled in the plane. r²SCAN relaxed the ideal structure, the potential's lowest and a shake of the best, with the atoms and the cell's third vector free. No atom was added or removed. The best was then shaken and relaxed again with the free carriers, so a quite different form that this favours would be missed. The plane waves faded out smoothly about a cutoff of 390 eV, with Gaussian smearing of 0.1 eV, and energies are taken to zero width. It was relaxed on 15×11×1 k-points, and its energy is on 30×21×2. The DFT code's search for lower electronic states ran on each final structure, and included magnetic ones. HSE06, PBEsol and LDA repeated it as single points on r²SCAN's structures, at 300, 300 and 300 eV. The structures were scaled by 0.997 for PBEsol and 0.989 for LDA, which brings the pure host to that functional's own volume. HSE06 took the coarser mesh, and its energies add r²SCAN's change from that to the finer one. There is no spin–orbit coupling, and no vibration or temperature. Neighbours are listed out to 2.53 Å, or to 1.22 times the nearest one's distance if that is more.", "known_errors": "Boundaries of this sort haven't been checked against measurements. Cells half as long again moved 14 faults' energies by 1.2 mJ/m² (0.5%) on average, and at most by 9 (2.5%). A search with about three times the starts changed none of 19 boundaries drawn at random. The effect of strain or of carriers hasn't been checked against measurements.", "fault_energy_mJ_per_m2": {"r2SCAN": 306, "HSE06": 322, "PBEsol": 275, "LDA": 291}, "agreement": "The methods agree on the sign. They span 47, or 16% of their mean size.", "at_the_fault_r2SCAN": {"energy_for_each_cell_of_the_plane_meV": 308.9, "area_of_that_cell_ang2": 16.19, "on_the_coarser_mesh_mJ_per_m2": 306, "expansion_along_the_normal_ang": 0.005, "nearest_inequivalent_atoms": [{"element": "As", "height_ang": -4.24, "neighbours_ang": "2 B at 2.067, 2 B at 2.072", "bader_charge_e": -0.19}, {"element": "B", "height_ang": -4.22, "neighbours_ang": "2 As at 2.072, 2 As at 2.079", "bader_charge_e": 0.22}, {"element": "B", "height_ang": -2.56, "neighbours_ang": "1 As at 2.051, 3 As at 2.070", "bader_charge_e": 0.22}, {"element": "As", "height_ang": -2.51, "neighbours_ang": "2 B at 2.071, 1 B at 2.079, 1 B at 2.118", "bader_charge_e": -0.2}, {"element": "As", "height_ang": -0.93, "neighbours_ang": "1 B at 2.051, 2 B at 2.073, 1 As at 2.409", "bader_charge_e": -0.21}, {"element": "B", "height_ang": -0.74, "neighbours_ang": "1 B at 1.732, 2 As at 2.073, 1 As at 2.118", "bader_charge_e": 0.24}]}, "perfect_crystal_r2SCAN": {"space_group": "F-43m (216)", "unstrained_cell_to_which_the_indices_refer": {"a_ang": 4.785, "b_ang": 4.785, "c_ang": 4.785, "alpha": 90.0, "beta": 90.0, "gamma": 90.0}, "bulk_modulus_at_fixed_shape_and_sites_GPa": 141, "unstrained_gap_eV": 1.38, "atoms": [{"element": "B", "neighbours_ang": "4 As at 2.072", "bader_charge_e": 0.22}, {"element": "As", "neighbours_ang": "4 B at 2.072", "bader_charge_e": -0.19}]}, "structure_r2SCAN": {"space_group": "Pnnm (58)", "cell_ang": [[3.383, 0.0, 0.0], [0.0, 4.785, 0.0], [0.0, 0.0, 60.907]], "atoms_ang": ["B 1.690 2.286 0.843", "As -0.001 3.483 0.843", "B -0.001 -0.106 2.534", "As 1.690 1.090 2.535", "B 1.690 2.286 4.227", "As -0.001 3.482 4.225", "B -0.001 -0.106 5.916", "As 1.690 1.090 5.919", "B 1.690 2.286 7.612", "As -0.001 3.482 7.606", "B -0.001 -0.107 9.295", "As 1.690 1.088 9.305", "B 1.690 2.283 11.006", "As -0.001 3.479 10.979", "B -0.001 -0.105 12.664", "As 1.690 1.089 12.709", "B 1.690 2.245 14.484", "As -0.001 3.428 14.289", "As -0.001 0.163 16.159", "B 1.690 1.346 15.964", "As 1.690 2.502 17.738", "B -0.001 3.696 17.784", "As -0.001 0.112 19.469", "B 1.690 1.309 19.441", "As 1.690 2.503 21.143", "B -0.001 3.698 21.152", "As -0.001 0.109 22.842", "B 1.690 1.305 22.835", "As 1.690 2.502 24.529", "B -0.001 3.697 24.531", "As -0.001 0.109 26.223", "B 1.690 1.305 26.221", "As 1.690 2.501 27.913", "B -0.001 3.697 27.914", "As -0.001 0.108 29.605", "B 1.690 1.305 29.605", "As 1.690 2.501 31.296", "B -0.001 3.697 31.297", "As -0.001 0.109 32.988", "B 1.690 1.305 32.988", "As 1.690 2.501 34.679", "B -0.001 3.697 34.681", "As -0.001 0.109 36.372", "B 1.690 1.305 36.370", "As 1.690 2.502 38.059", "B -0.001 3.697 38.066", "As -0.001 0.110 39.759", "B 1.690 1.305 39.749", "As 1.690 2.504 41.433", "B -0.001 3.701 41.460", "As -0.001 0.109 43.163", "B 1.690 1.304 43.117", "As 1.690 2.555 44.743", "B -0.001 3.738 44.937", "B -0.001 -0.147 46.417", "As 1.690 1.036 46.612", "B 1.690 2.287 48.237", "As -0.001 3.482 48.192", "B -0.001 -0.110 49.895", "As 1.690 1.087 49.922", "B 1.690 2.286 51.606", "As -0.001 3.481 51.596", "B -0.001 -0.106 53.289", "As 1.690 1.089 53.295", "B 1.690 2.286 54.985", "As -0.001 3.482 54.983", "B -0.001 -0.106 56.674", "As 1.690 1.090 56.676", "B 1.690 2.286 58.367", "As -0.001 3.482 58.367", "B -0.001 -0.106 60.058", "As 1.690 1.090 60.059"]}, "notes_on_the_results": {"doubts": ["In HSE06 the DFT code warned of excitonic_instability. That is a numerical caution on a cell with little or no gap, and not a finding."]}, "run_times": ["r²SCAN relaxation of the perfect crystal, in the DFT code (2 atoms): 7 s on 8 vCPUs (AMD EPYC).", "a search of a boundary's structures on the learned potential PET-MAD (72 atoms): 63 s on 16 vCPUs (AMD EPYC).", "r²SCAN relaxation of a fault, with single points of it and of the perfect crystal, in the DFT code (72 atoms): 1,668 s on 16 vCPUs (AMD EPYC 9755).", "r²SCAN relaxation of a fault under its strain or carriers, with single points of it and of the perfect crystal, in the DFT code, in which at least one calculation stopped for want of memory (72 atoms): 2,124 s on 16 vCPUs (Intel Xeon).", "HSE06 single points on r²SCAN's structures, in the DFT code (72 atoms): 601 s on 32 vCPUs (AMD EPYC).", "PBEsol search for the perfect crystal's volume, in the DFT code (2 atoms): 7 s on 8 vCPUs (AMD EPYC).", "PBEsol single points on r²SCAN's structures, in the DFT code (72 atoms): 60 s on 32 vCPUs (AMD EPYC).", "PBEsol single points on r²SCAN's structures, in the DFT code (72 atoms): 208 s on 16 vCPUs (AMD EPYC).", "LDA search for the perfect crystal's volume, in the DFT code (2 atoms): 5 s on 8 vCPUs (Intel Xeon).", "LDA single points on r²SCAN's structures, in the DFT code (72 atoms): 81 s on 32 vCPUs (AMD EPYC).", "LDA single points on r²SCAN's structures, in the DFT code (72 atoms): 220 s on 16 vCPUs (AMD EPYC)."]}